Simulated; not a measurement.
{"formula": "CaSe2", "space_group": "Pa-3", "property": "effective masses", "method": {"name": "r²SCAN+rVV10 without spin–orbit coupling or phonons, as the bare bands' conductivity masses, averaged over each edge's carriers at 300 K", "program": "The DFT code and BoltzTraP2 26.3.1", "known_error": "In our tests against HSE06 with spin–orbit coupling, r²SCAN's mean masses were 8% off for the electrons of 12 semiconductors and 13% off for the holes of nine, which were mostly too light."}, "notes": ["The distance to the next band is the least at one k-point, among the states within 0.1 eV of the edge.", "Coordinates of k are in the reciprocal axes of the conventional cell.", "The remaining notes are on the crystal's structure and ground state.", "The gap in r²SCAN+rVV10 is typically 20 to 30% too narrow, by our tests."], "structure": {"cell": {"a": 6.942}, "sites": [["Ca", "4a", 0, 0, 0], ["Se", "8c", 0.4008, 0.4008, 0.4008]], "relaxed_in": "r²SCAN+rVV10", "starting_structure": "a guess, made by putting other elements into another crystal's structure, and relaxing or resizing it with learned potentials"}, "values": {"electron_mass_mₑ": 1.9, "electron_density_of_states_mass_mₑ": 7.9, "effective_density_of_conduction_states_at_300_K_per_cm3": 5.6e+20, "conduction_bottom_at": "near k = (0.26, 0.26, 0.26)", "distance_to_the_next_conduction_band_eV": 0.0, "hole_mass_mₑ": 1.2, "hole_density_of_states_mass_mₑ": 6.9, "effective_density_of_valence_states_at_300_K_per_cm3": 4.6e+20, "valence_top_at": "near k = (0.37, 0.37, 0.03)", "distance_to_the_next_valence_band_eV": 0.0}, "ground_state": {"method": "r²SCAN+rVV10", "program": "dft", "energy_above_hull_meV_per_atom": 98, "magnetic_order": "none"}, "run_times": {"this_property": ["r²SCAN+rVV10 single point with band energies, 2 runs (12 atoms, 32 k-points): 5 s (bands at 1 k-point) and 16 s (bands at 22 k-points) on 4 vCPUs (Intel Xeon).", "r²SCAN+rVV10 single point with band energies, 5 runs (12 atoms, 32 k-points): from 10 s (bands at 248 k-points) to 48 s (bands at 320 k-points) on 16 vCPUs, summing to 1.9 min.", "BoltzTraP2, band interpolation and Boltzmann transport (12 atoms, 12 bands, 618 irreducible k-points): 25 s on 4 vCPUs (AMD EPYC).", "Together these used 34 vCPU-minutes."]}}